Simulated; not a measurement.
{"series": "Single impacts of O at 5 eV on a rearranged form of amorphous SiO₂ with F, along the normal", "what_changes": "the aim", "about": "These values are gathered from the members' own records, and the series may have further members that aren't given here. A pair of members is compared in the methods that have both. The methods disagree on it if two put it in opposite orders, each by more than any stated margin, and it's otherwise too close to tell if one is within that margin. Signs are counted likewise. A percentage is null where the mean size is within the margin. Agreement between methods doesn't show that they're right.", "quantities": [{"quantity": "the share of its energy that the projectile takes away, in %", "methods_and_checks": ["Each value is from one trajectory of a neutral atom into a slab at rest, by Born–Oppenheimer dynamics in VASP in the functional that is named. It hasn't been checked against measurements. The periodic cells are small, which can change what leaves and the damage. Such cells were tested against much larger ones with Ar, on a learned potential. Where either cell lost an atom off its top, both lost as many in about 70%. The counts of broken bonds differed by 28% of their mean. Bonds are judged by distance."], "members": [{"member": "a point 0.1 Å from the highest Si atom", "note": "In r²SCAN: The O stays, and once relaxed lies 0.4 Å above the host's top, bonded to 1 Si and 1 O (1.45 to 1.66 Å). Nothing leaves within 233 fs. Once relaxed, atoms of the slab that have moved by over 1 Å: none. The furthest move is 0.93 Å. Bonds between its remaining atoms that are broken: 1 Si–O. New ones: none. Its own record lists a doubt.", "r²SCAN": 0.0}, {"member": "point 1 of an evenly scattered sequence", "note": "In r²SCAN: The O stays, and once relaxed lies 0.9 Å beneath the host's top, bonded to 1 Si and 1 F (1.44 to 1.66 Å). Nothing leaves within 283 fs. Once relaxed, atoms of the slab that have moved by over 1 Å: none. The furthest move is 0.82 Å. Bonds between its remaining atoms that are broken: 1 Si–F. New ones: none. Its own record lists a doubt.", "r²SCAN": 0.0}]}, {"quantity": "the projectile's greatest depth beneath the host's highest atom, in Å", "methods_and_checks": ["Each value is from one trajectory of a neutral atom into a slab at rest, by Born–Oppenheimer dynamics in VASP in the functional that is named. It hasn't been checked against measurements."], "members": [{"member": "a point 0.1 Å from the highest Si atom", "note": "Its own record lists a doubt.", "r²SCAN": -0.08}, {"member": "point 1 of an evenly scattered sequence", "note": "Its own record lists a doubt.", "r²SCAN": 1.5}]}, {"quantity": "the greatest kinetic energy of any of the slab's atoms, in eV", "methods_and_checks": ["Each value is from one trajectory of a neutral atom into a slab at rest, by Born–Oppenheimer dynamics in VASP in the functional that is named. It hasn't been checked against measurements."], "members": [{"member": "a point 0.1 Å from the highest Si atom", "note": "Its own record lists a doubt.", "r²SCAN": 1.65}, {"member": "point 1 of an evenly scattered sequence", "note": "Its own record lists a doubt.", "r²SCAN": 1.6}]}, {"quantity": "the potential energy at the step with the greatest force on the projectile, in eV", "methods_and_checks": ["Single points in VASP on structures from one r²SCAN trajectory for each member, counted from the slab at rest and the projectile far away. All the methods share those structures, and what an impact leaves is partly chance, so their agreement doesn't make a jump between members a trend. No such energy has been checked against a measurement."], "members": [{"member": "a point 0.1 Å from the highest Si atom", "note": "Its own record lists a doubt.", "r²SCAN": 1.76, "r²SCAN+rVV10": 1.71, "PBEsol": 1.34, "RPBE": 1.8}, {"member": "point 1 of an evenly scattered sequence", "note": "Its own record lists a doubt.", "r²SCAN": 3.63, "r²SCAN+rVV10": 3.51, "PBEsol": 2.58, "RPBE": 3.67}], "agreement": {"margin": 0.2, "all methods": {"on_each_member's_sign": {"agree": 2, "disagree": 0}, "on_each_pair's_order": {"agree": 1, "disagree": 0}}, "r²SCAN+rVV10 against r²SCAN": {"on_each_member's_sign": {"agree": 2, "disagree": 0}, "on_each_pair's_order": {"agree": 1, "disagree": 0}, "mean_difference": -0.085, "mean_absolute_difference_as_percent_of_the_mean_size": 3.2, "mean_absolute_difference_in_changes_between_members_as_percent_of_their_mean_size": 3.7}, "PBEsol against r²SCAN": {"on_each_member's_sign": {"agree": 2, "disagree": 0}, "on_each_pair's_order": {"agree": 1, "disagree": 0}, "mean_difference": -0.735, "mean_absolute_difference_as_percent_of_the_mean_size": 27.3, "mean_absolute_difference_in_changes_between_members_as_percent_of_their_mean_size": 33.7}, "RPBE against r²SCAN": {"on_each_member's_sign": {"agree": 2, "disagree": 0}, "on_each_pair's_order": {"agree": 1, "disagree": 0}, "mean_difference": 0.04, "mean_absolute_difference_as_percent_of_the_mean_size": 1.5, "mean_absolute_difference_in_changes_between_members_as_percent_of_their_mean_size": 0.0}}}, {"quantity": "the lasting energy of the relaxed slab and of all that left it, in eV", "methods_and_checks": ["Single points in VASP on structures from one r²SCAN trajectory for each member, counted from the slab at rest and the projectile far away. All the methods share those structures, and what an impact leaves is partly chance, so their agreement doesn't make a jump between members a trend. No such energy has been checked against a measurement. The periodic cells are small, which can change what leaves and the damage. Such cells were tested against much larger ones with Ar, on a learned potential. Where either cell lost an atom off its top, both lost as many in about 70%. The counts of broken bonds differed by 28% of their mean. Bonds are judged by distance."], "members": [{"member": "a point 0.1 Å from the highest Si atom", "note": "Its own record lists a doubt.", "r²SCAN": -0.97, "r²SCAN+rVV10": -1.01, "PBEsol": -1.75, "RPBE": -1.18}, {"member": "point 1 of an evenly scattered sequence", "note": "Its own record lists a doubt.", "r²SCAN": -0.23, "r²SCAN+rVV10": -0.29, "PBEsol": -0.96, "RPBE": -0.24}], "agreement": {"margin": 0.3, "all methods": {"on_each_member's_sign": {"agree": 1, "disagree": 0, "too_close_to_tell": 1}, "on_each_pair's_order": {"agree": 1, "disagree": 0}}, "r²SCAN+rVV10 against r²SCAN": {"on_each_member's_sign": {"agree": 1, "disagree": 0, "too_close_to_tell": 1}, "on_each_pair's_order": {"agree": 1, "disagree": 0}, "mean_difference": -0.05, "mean_absolute_difference_as_percent_of_the_mean_size": 8.3, "mean_absolute_difference_in_changes_between_members_as_percent_of_their_mean_size": 2.7}, "PBEsol against r²SCAN": {"on_each_member's_sign": {"agree": 1, "disagree": 0, "too_close_to_tell": 1}, "on_each_pair's_order": {"agree": 1, "disagree": 0}, "mean_difference": -0.755, "mean_absolute_difference_as_percent_of_the_mean_size": 125.8, "mean_absolute_difference_in_changes_between_members_as_percent_of_their_mean_size": 6.8}, "RPBE against r²SCAN": {"on_each_member's_sign": {"agree": 1, "disagree": 0, "too_close_to_tell": 1}, "on_each_pair's_order": {"agree": 1, "disagree": 0}, "mean_difference": -0.11, "mean_absolute_difference_as_percent_of_the_mean_size": 18.3, "mean_absolute_difference_in_changes_between_members_as_percent_of_their_mean_size": 27.0}}}]}